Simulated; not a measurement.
{"material": "P-6m2 GaSe(0001) on Pa-3 MgSe₂(100)", "family": "junctions of semiconductors and insulators", "design": {"substrate": "MgSe2", "film": "GaSe", "fit": 1}, "method": "One abrupt interface between two stoichiometric slabs in vacuum, at 0 K, with the film strained to the substrate. Indices are on the axes of each space group's standard setting. Each crystal was relaxed beforehand in r²SCAN+rVV10 in VASP. The learned potential PET-MAD ranked its faces and endings, and with D3 chose the arrangement, and but for magnetic metals and some other magnets set the film's thinning and inner displacements and each slab's far face, which DFT holds as they are. r²SCAN+rVV10 in our DFT code (PAW, 480 eV, dipole correction) relaxed up to 6 Å on each side of the interface, and the same atoms of each slab alone, for up to three pairs of endings. The values are those of the pair with the highest work of separation less the cost of its two cuts, which is the potential's less what the bare slabs gain in DFT. Band edges are those of the unstrained bulk crystals in HSE06, plus any spin–orbit shift from r²SCAN in VASP, lined up by the atoms' potentials in each slab's middle, and followed to the interface along any field there.", "check_against_measurements": {"summary": "The valence offsets were compared with published measurements on 103 pairs, whatever face was measured, and the conduction offsets on 40, many of them derived from measured gaps. They were 0.91 and 0.93 eV off (root mean square). Half of the valence offsets were within 0.38 eV, but 19 missed by over 1 eV, and the worst by 3.9 eV. Sorted afterwards, those with a face that is said to be made neutral by a partly filled plane, or with a warning of a field, did no better than predicting no change, and those with a gap of over 6 eV were about 1.2 eV off. The work and the dipole are unchecked. About a fifth of the library was added after this comparison: most of its magnets, ordered alloys and semimetals, every crystal of over 24 atoms, and those with Pr, Nd or a noble gas.", "properties": {"valence offset": {"bar": "missed, with a mean error in a change of 0.92 eV, against a bar of 0.35 and 1.76 for predicting no change", "least_change_taken_as_resolved": "0.95 eV"}, "conduction offset": {"bar": "missed, with a mean error in a change of 0.70 eV, against a bar of 0.35 and 1.42 for predicting no change", "least_change_taken_as_resolved": "0.95 eV"}}}, "warnings": ["Nothing tests how far the two crystals would react in time, or whether this interface could be grown. Other faces, endings or oxygen contents can give very different values."], "substrate": {"formula": "MgSe2", "space_group": "Pa-3", "lattice_lengths_A": [6.441, 6.441, 6.441], "face": "(100)", "cells_in_the_ending": 1, "outer_planes_before_relaxing": "Se₂, Mg₂ at 0.7 Å, Se₂ at 1.4 Å", "on_the_relaxed_bare_face": "each element's outermost atom lies at a depth of 0.0 Å for Se and 0.9 Å for Mg", "hse06_gap_eV": 2.67, "r2scan_rvv10_gap_without_spin_orbit_coupling_eV": 2.09, "spin_orbit_coupling_included": true, "bare_ionisation_energy_eV": 5.95, "bare_electron_affinity_eV": 3.29}, "film": {"formula": "GaSe", "space_group": "P-6m2", "lattice_lengths_A": [3.76, 3.76, 16.028], "face": "(0001)", "cells_in_the_ending": 1, "outer_planes_before_relaxing": "Se, Ga at 1.2 Å", "on_the_relaxed_bare_face": "each element's outermost atom lies at a depth of 0.0 Å for Se and 1.1 Å for Ga", "note": "The lattice lengths are the unstrained crystal's, and the bare levels the strained film's.", "hse06_gap_eV": 1.78, "r2scan_rvv10_gap_without_spin_orbit_coupling_eV": 1.39, "spin_orbit_coupling_included": true, "bare_ionisation_energy_eV": 5.46, "bare_electron_affinity_eV": 3.68}, "fit": "10 cells of GaSe(0001) on 3 of MgSe₂(100), with [10-10] along [010], in 124.5 Å² and 268 atoms; the film is strained by +2.8% and −1.1% in the plane and −0.5% along its normal", "values": {"valence_offset_eV": 0.38, "conduction_offset_eV": -0.51, "work_of_separation_J_per_m2": 0.22, "shortest_distance_across_A": 3.34, "interface_dipole_eV": -0.12, "alignment": "straddling (type I), with the lower conduction edge in GaSe and the higher valence edge in GaSe"}, "standard_errors": {"valence_offset_eV": 0.01, "conduction_offset_eV": 0.01}, "definitions": {"valence_offset_eV": "The film's valence edge less the substrate's.", "conduction_offset_eV": "The film's conduction edge less the substrate's.", "work_of_separation_J_per_m2": "The energy to part the interface into two relaxed slabs, with the film still strained.", "shortest_distance_across_A": "The shortest distance between an atom of the substrate and one of the film.", "interface_dipole_eV": "How far joining raises the film's levels against the substrate's, from where a common vacuum level puts them.", "standard_errors": "Rough allowances for tied endings, a field in a slab, charge in r²SCAN's bands or a semimetal's gap on the k-mesh. They aren't statistical, and leave out the method's own error."}, "search": ["the learned potential PET-MAD, with D3's dispersion, relaxed 32 placings of 2 pairs of endings, and has a work of separation of 0.23 J/m² for this one", "MgSe₂ ends, before relaxing and in one cell of its face, in Se₂, Mg₂ at 0.7 Å, Se₂ at 1.4 Å", "GaSe ends, before relaxing and in one cell of its face, in Se, Ga at 1.2 Å"], "other_endings": ["in the same DFT with GaSe ending in another arrangement of the same planes, which ranks 0.00 J/m² behind: valence offset +0.40 eV, conduction offset −0.49 eV, dipole −0.11 eV and work of separation 0.22 J/m², with a bare ionisation energy of 5.44 eV for GaSe and Se–Se nearest across (its joined cell's furthest atom, of Mg, moved 0.25 Å)", "another pair of endings ties with the first, in this ranking or in the potential's alone, so its values could have come first"], "bonding": "shortest distance across 3.34 Å (Se–Se, the film's atom first); contacts within 1.17 times their covalent radii and 0.7 Å of both atoms' shortest: none", "structure": {"cell_A": [[6.441, 0.0, 0.0], [0.0, 19.323, 0.0], [0.0, 0.0, 64.0]], "symbols": "Se Se Mg Mg Se Se Se Se Mg Mg Se Se Se Se Mg Mg Se Se Se Se Mg Mg Se Se Se Se Mg Mg Se Se Se Se Mg Mg Se Se Se Se Mg Mg Se Se Se Se Mg Mg Se Se Se Se Mg Mg Se Se Se Se Mg Mg Se Se Se Se Mg Mg Se Se Se Se Mg Mg Se Se Se Se Mg Mg Se Se Se Se Mg Mg Se Se Se Se Mg Mg Se Se Se Se Mg Mg Se Se Se Se Mg Mg Se Se Se Se Mg Mg Se Se Se Ga Ga Se Se Ga Ga Se Se Ga Ga Se Se Ga Ga Se Se Ga Ga Se Se Ga Ga Se Se Ga Ga Se Se Ga Ga Se Se Ga Ga Se Se Ga Ga Se Se Ga Ga Se Se Ga Ga Se Se Ga Ga Se Se Ga Ga Se Se Ga Ga Se Se Ga Ga Se Se Ga Ga Se Se Ga Ga Se Se Ga Ga Se Se Ga Ga Se Se Ga Ga Se Se Ga Ga Se Se Ga Ga Se Se Ga Ga Se Se Ga Ga Se Se Ga Ga Se Se Ga Ga Se Se Ga Ga Se Se Ga Ga Se Se Ga Ga Se Se Ga Ga Se Se Ga Ga Se Se Ga Ga Se Se Ga Ga Se Se Ga Ga Se Se Ga Ga Se Se Ga Ga Se Se Ga Ga Se Se Ga Ga Se Se Ga Ga Se", "substrate_atoms": 108, "positions_from_the_learned_potential_A": [[3.93, 4.03, 7.28], [5.73, 0.81, 7.28], [6.32, 3.25, 8.21], [3.34, 0.03, 8.21], [2.53, 2.61, 8.6], [0.69, 5.83, 8.6], [3.93, 5.73, 10.64], [5.73, 2.51, 10.63], [0.03, 19.31, 11.23], [3.18, 3.2, 11.23], [2.53, 0.69, 11.95], [0.69, 3.91, 11.95], [3.91, 3.91, 13.8], [5.76, 0.69, 13.8], [0.0, 3.22, 14.49], [3.22, 0.0, 14.49], [2.53, 2.53, 15.18], [0.69, 5.76, 15.18], [3.91, 5.76, 17.02], [5.76, 2.53, 17.02], [0.0, 0.0, 17.71], [3.22, 3.22, 17.71], [2.53, 0.69, 18.4], [0.69, 3.91, 18.4], [3.91, 3.93, 20.23], [5.76, 0.71, 20.21], [6.41, 3.22, 20.96], [3.25, 0.0, 20.94], [2.52, 2.53, 21.57], [0.7, 5.75, 21.58], [3.91, 5.84, 23.63], [5.75, 2.6, 23.58], [0.14, 0.03, 23.97], [3.1, 3.23, 24.02], [2.56, 0.75, 24.92], [0.7, 4.0, 24.94], [3.93, 10.47, 7.28], [5.73, 7.25, 7.28], [6.32, 9.69, 8.21], [3.34, 6.47, 8.21], [2.53, 9.05, 8.6], [0.69, 12.27, 8.6], [3.93, 12.17, 10.64], [5.73, 8.95, 10.63], [0.03, 6.42, 11.23], [3.18, 9.64, 11.23], [2.53, 7.13, 11.95], [0.69, 10.35, 11.95], [3.91, 10.35, 13.8], [5.76, 7.13, 13.8], [0.0, 9.66, 14.49], [3.22, 6.44, 14.49], [2.53, 8.98, 15.18], [0.69, 12.2, 15.18], [3.91, 12.2, 17.02], [5.76, 8.98, 17.02], [0.0, 6.44, 17.71], [3.22, 9.66, 17.71], [2.53, 7.13, 18.4], [0.69, 10.35, 18.4], [3.91, 10.35, 20.22], [5.75, 7.14, 20.24], [6.4, 9.65, 20.97], [3.25, 6.43, 20.97], [2.52, 8.96, 21.56], [0.7, 12.19, 21.53], [3.92, 12.29, 23.56], [5.76, 9.07, 23.62], [0.12, 6.47, 24.03], [3.11, 9.71, 23.99], [2.52, 7.27, 24.95], [0.72, 10.54, 24.88], [3.93, 16.91, 7.28], [5.73, 13.7, 7.28], [6.32, 16.13, 8.21], [3.34, 12.91, 8.21], [2.53, 15.49, 8.6], [0.69, 18.71, 8.6], [3.93, 18.61, 10.64], [5.73, 15.39, 10.63], [0.03, 12.86, 11.23], [3.18, 16.08, 11.23], [2.53, 13.57, 11.95], [0.69, 16.79, 11.95], [3.91, 16.79, 13.8], [5.76, 13.57, 13.8], [0.0, 16.1, 14.49], [3.22, 12.88, 14.49], [2.53, 15.42, 15.18], [0.69, 18.64, 15.18], [3.91, 18.64, 17.02], [5.76, 15.42, 17.02], [0.0, 12.88, 17.71], [3.22, 16.1, 17.71], [2.53, 13.57, 18.4], [0.69, 16.79, 18.4], [3.91, 16.81, 20.19], [5.75, 13.58, 20.2], [6.41, 16.1, 20.93], [3.26, 12.87, 20.94], [2.52, 15.41, 21.51], [0.71, 18.63, 21.53], [3.93, 18.71, 23.52], [5.73, 15.5, 23.5], [0.11, 12.95, 23.94], [3.1, 16.17, 23.92], [2.52, 13.75, 24.83], [0.68, 16.89, 24.85], [5.91, 12.75, 56.72], [4.86, 10.82, 55.57], [4.87, 10.82, 53.13], [5.91, 12.76, 51.99], [4.86, 10.82, 48.73], [0.59, 10.82, 47.59], [0.59, 10.82, 45.15], [4.86, 10.82, 44.01], [5.92, 12.75, 40.76], [4.87, 10.82, 39.61], [4.86, 10.82, 37.18], [5.91, 12.76, 36.04], [4.86, 10.82, 32.78], [0.59, 10.82, 31.64], [0.57, 10.8, 29.2], [4.85, 10.81, 28.03], [5.91, 16.62, 56.72], [4.86, 14.68, 55.57], [4.87, 14.69, 53.13], [5.91, 16.62, 51.99], [4.86, 14.69, 48.73], [0.59, 14.68, 47.59], [0.59, 14.69, 45.15], [4.86, 14.69, 44.01], [5.92, 16.62, 40.76], [4.87, 14.69, 39.61], [4.86, 14.69, 37.18], [5.91, 16.62, 36.04], [4.86, 14.69, 32.78], [0.59, 14.68, 31.64], [0.58, 14.68, 29.2], [4.87, 14.68, 28.03], [2.69, 14.68, 56.72], [1.64, 12.75, 55.57], [1.65, 12.76, 53.13], [2.69, 14.69, 51.99], [1.64, 12.75, 48.73], [3.81, 12.75, 47.59], [3.81, 12.76, 45.15], [1.64, 12.76, 44.01], [2.7, 14.69, 40.76], [1.65, 12.75, 39.61], [1.64, 12.76, 37.18], [2.69, 14.69, 36.04], [1.64, 12.75, 32.78], [3.81, 12.75, 31.63], [3.81, 12.75, 29.18], [1.62, 12.73, 28.09], [5.91, 1.16, 56.72], [4.86, 18.55, 55.57], [4.87, 18.55, 53.13], [5.91, 1.16, 51.99], [4.86, 18.55, 48.73], [0.59, 18.55, 47.59], [0.59, 18.55, 45.15], [4.86, 18.55, 44.01], [5.92, 1.16, 40.76], [4.87, 18.55, 39.61], [4.86, 18.55, 37.18], [5.91, 1.16, 36.04], [4.86, 18.55, 32.78], [0.59, 18.55, 31.64], [0.58, 18.55, 29.21], [4.87, 18.55, 28.03], [2.69, 18.55, 56.72], [1.64, 16.62, 55.57], [1.65, 16.62, 53.13], [2.69, 18.55, 51.99], [1.64, 16.62, 48.73], [3.81, 16.62, 47.59], [3.81, 16.62, 45.15], [1.64, 16.62, 44.01], [2.7, 18.55, 40.76], [1.65, 16.62, 39.61], [1.64, 16.62, 37.18], [2.69, 18.55, 36.04], [1.64, 16.62, 32.78], [3.82, 16.62, 31.64], [3.85, 16.62, 29.2], [1.67, 16.62, 28.11], [5.91, 5.02, 56.72], [4.86, 3.09, 55.57], [4.87, 3.09, 53.13], [5.91, 5.03, 51.99], [4.86, 3.09, 48.73], [0.59, 3.09, 47.59], [0.59, 3.09, 45.15], [4.86, 3.09, 44.01], [5.92, 5.03, 40.76], [4.87, 3.09, 39.61], [4.86, 3.09, 37.18], [5.91, 5.03, 36.04], [4.86, 3.09, 32.78], [0.59, 3.09, 31.64], [0.57, 3.11, 29.2], [4.85, 3.09, 28.03], [2.69, 3.09, 56.72], [1.64, 1.16, 55.57], [1.65, 1.16, 53.13], [2.69, 3.09, 51.99], [1.64, 1.16, 48.73], [3.81, 1.16, 47.59], [3.81, 1.16, 45.15], [1.64, 1.16, 44.01], [2.7, 3.09, 40.76], [1.65, 1.16, 39.61], [1.64, 1.16, 37.18], [2.69, 3.09, 36.04], [1.64, 1.16, 32.78], [3.81, 1.16, 31.63], [3.82, 1.16, 29.18], [1.62, 1.18, 28.09], [5.91, 8.89, 56.72], [4.86, 6.95, 55.57], [4.87, 6.96, 53.13], [5.91, 8.89, 51.99], [4.86, 6.96, 48.73], [0.59, 6.96, 47.59], [0.59, 6.96, 45.15], [4.86, 6.96, 44.01], [5.92, 8.89, 40.76], [4.87, 6.96, 39.61], [4.86, 6.96, 37.18], [5.91, 8.89, 36.04], [4.86, 6.96, 32.78], [0.59, 6.95, 31.64], [0.59, 6.95, 29.21], [4.88, 6.95, 28.03], [2.69, 6.96, 56.72], [1.64, 5.02, 55.57], [1.65, 5.03, 53.13], [2.69, 6.96, 51.99], [1.64, 5.02, 48.73], [3.81, 5.02, 47.59], [3.81, 5.03, 45.15], [1.64, 5.03, 44.01], [2.7, 6.96, 40.76], [1.65, 5.02, 39.61], [1.64, 5.03, 37.18], [2.69, 6.96, 36.04], [1.64, 5.02, 32.78], [3.82, 5.02, 31.63], [3.83, 5.03, 29.19], [1.65, 5.03, 28.07], [2.69, 10.82, 56.72], [1.64, 8.89, 55.57], [1.65, 8.89, 53.13], [2.69, 10.82, 51.99], [1.64, 8.89, 48.73], [3.81, 8.89, 47.59], [3.81, 8.89, 45.15], [1.64, 8.89, 44.01], [2.7, 10.82, 40.76], [1.65, 8.89, 39.61], [1.64, 8.89, 37.18], [2.69, 10.82, 36.04], [1.64, 8.89, 32.78], [3.82, 8.89, 31.63], [3.81, 8.88, 29.19], [1.64, 8.88, 28.07]], "relaxed_positions_A": [[3.93, 4.03, 7.28], [5.73, 0.81, 7.28], [6.32, 3.25, 8.21], [3.34, 0.03, 8.21], [2.53, 2.61, 8.6], [0.69, 5.83, 8.6], [3.93, 5.73, 10.64], [5.73, 2.51, 10.63], [0.03, 19.31, 11.23], [3.18, 3.2, 11.23], [2.53, 0.69, 11.95], [0.69, 3.91, 11.95], [3.91, 3.91, 13.8], [5.76, 0.69, 13.8], [0.0, 3.22, 14.49], [3.22, 0.0, 14.49], [2.53, 2.53, 15.18], [0.69, 5.76, 15.18], [3.91, 5.76, 17.02], [5.76, 2.53, 17.02], [0.0, 0.0, 17.71], [3.22, 3.22, 17.71], [2.53, 0.69, 18.4], [0.69, 3.91, 18.4], [3.91, 3.92, 20.24], [5.76, 0.71, 20.22], [6.41, 3.22, 20.97], [3.25, 0.0, 20.94], [2.52, 2.54, 21.58], [0.7, 5.76, 21.6], [3.9, 5.83, 23.64], [5.75, 2.6, 23.59], [0.14, 0.04, 23.99], [3.1, 3.24, 24.04], [2.57, 0.74, 24.93], [0.68, 4.0, 24.97], [3.93, 10.47, 7.28], [5.73, 7.25, 7.28], [6.32, 9.69, 8.21], [3.34, 6.47, 8.21], [2.53, 9.05, 8.6], [0.69, 12.27, 8.6], [3.93, 12.17, 10.64], [5.73, 8.95, 10.63], [0.03, 6.42, 11.23], [3.18, 9.64, 11.23], [2.53, 7.13, 11.95], [0.69, 10.35, 11.95], [3.91, 10.35, 13.8], [5.76, 7.13, 13.8], [0.0, 9.66, 14.49], [3.22, 6.44, 14.49], [2.53, 8.98, 15.18], [0.69, 12.2, 15.18], [3.91, 12.2, 17.02], [5.76, 8.98, 17.02], [0.0, 6.44, 17.71], [3.22, 9.66, 17.71], [2.53, 7.13, 18.4], [0.69, 10.35, 18.4], [3.91, 10.35, 20.24], [5.75, 7.13, 20.25], [6.41, 9.65, 20.98], [3.25, 6.43, 20.99], [2.52, 8.97, 21.58], [0.7, 12.19, 21.54], [3.92, 12.28, 23.56], [5.76, 9.07, 23.63], [0.12, 6.48, 24.06], [3.1, 9.72, 24.02], [2.53, 7.27, 24.97], [0.71, 10.54, 24.9], [3.93, 16.91, 7.28], [5.73, 13.7, 7.28], [6.32, 16.13, 8.21], [3.34, 12.91, 8.21], [2.53, 15.49, 8.6], [0.69, 18.71, 8.6], [3.93, 18.61, 10.64], [5.73, 15.39, 10.63], [0.03, 12.86, 11.23], [3.18, 16.08, 11.23], [2.53, 13.57, 11.95], [0.69, 16.79, 11.95], [3.91, 16.79, 13.8], [5.76, 13.57, 13.8], [0.0, 16.1, 14.49], [3.22, 12.88, 14.49], [2.53, 15.42, 15.18], [0.69, 18.64, 15.18], [3.91, 18.64, 17.02], [5.76, 15.42, 17.02], [0.0, 12.88, 17.71], [3.22, 16.1, 17.71], [2.53, 13.57, 18.4], [0.69, 16.79, 18.4], [3.91, 16.81, 20.2], [5.75, 13.58, 20.21], [6.41, 16.1, 20.93], [3.26, 12.87, 20.95], [2.51, 15.41, 21.53], [0.71, 18.64, 21.55], [3.93, 18.7, 23.52], [5.73, 15.49, 23.51], [0.12, 12.97, 23.96], [3.09, 16.18, 23.94], [2.54, 13.75, 24.85], [0.66, 16.89, 24.87], [5.91, 12.75, 56.72], [4.86, 10.82, 55.57], [4.86, 10.82, 53.13], [5.91, 12.75, 51.99], [4.86, 10.82, 48.73], [0.59, 10.82, 47.59], [0.59, 10.82, 45.15], [4.86, 10.82, 44.01], [5.92, 12.75, 40.76], [4.87, 10.82, 39.61], [4.86, 10.82, 37.18], [5.91, 12.75, 36.04], [4.86, 10.82, 32.78], [0.58, 10.81, 31.64], [0.57, 10.8, 29.21], [4.84, 10.81, 28.04], [5.91, 16.62, 56.72], [4.86, 14.68, 55.57], [4.86, 14.69, 53.13], [5.91, 16.62, 51.99], [4.86, 14.68, 48.73], [0.59, 14.68, 47.59], [0.59, 14.69, 45.15], [4.86, 14.69, 44.01], [5.92, 16.62, 40.76], [4.87, 14.69, 39.61], [4.86, 14.69, 37.18], [5.91, 16.62, 36.04], [4.86, 14.68, 32.78], [0.59, 14.68, 31.65], [0.58, 14.68, 29.22], [4.87, 14.68, 28.04], [2.69, 14.68, 56.72], [1.64, 12.75, 55.57], [1.64, 12.75, 53.13], [2.69, 14.69, 51.99], [1.64, 12.75, 48.73], [3.81, 12.75, 47.59], [3.81, 12.76, 45.15], [1.64, 12.76, 44.01], [2.7, 14.69, 40.76], [1.65, 12.75, 39.61], [1.64, 12.76, 37.18], [2.69, 14.69, 36.04], [1.64, 12.75, 32.78], [3.81, 12.75, 31.63], [3.81, 12.75, 29.19], [1.62, 12.73, 28.1], [5.91, 1.16, 56.72], [4.86, 18.55, 55.57], [4.86, 18.55, 53.13], [5.91, 1.16, 51.99], [4.86, 18.55, 48.73], [0.59, 18.55, 47.59], [0.59, 18.55, 45.15], [4.86, 18.55, 44.01], [5.92, 1.16, 40.76], [4.87, 18.55, 39.61], [4.86, 18.55, 37.18], [5.91, 1.16, 36.04], [4.86, 18.55, 32.78], [0.59, 18.55, 31.65], [0.58, 18.55, 29.22], [4.87, 18.55, 28.04], [2.69, 18.55, 56.72], [1.64, 16.62, 55.57], [1.64, 16.62, 53.13], [2.69, 18.55, 51.99], [1.64, 16.62, 48.73], [3.81, 16.62, 47.59], [3.81, 16.62, 45.15], [1.64, 16.62, 44.01], [2.7, 18.55, 40.76], [1.65, 16.62, 39.61], [1.64, 16.62, 37.18], [2.69, 18.55, 36.04], [1.64, 16.62, 32.78], [3.82, 16.62, 31.65], [3.85, 16.62, 29.22], [1.67, 16.62, 28.11], [5.91, 5.02, 56.72], [4.86, 3.09, 55.57], [4.86, 3.09, 53.13], [5.91, 5.03, 51.99], [4.86, 3.09, 48.73], [0.59, 3.09, 47.59], [0.59, 3.09, 45.15], [4.86, 3.09, 44.01], [5.92, 5.02, 40.76], [4.87, 3.09, 39.61], [4.86, 3.09, 37.18], [5.91, 5.03, 36.04], [4.86, 3.09, 32.78], [0.58, 3.1, 31.64], [0.57, 3.11, 29.21], [4.85, 3.09, 28.04], [2.69, 3.09, 56.72], [1.64, 1.16, 55.57], [1.64, 1.16, 53.13], [2.69, 3.09, 51.99], [1.64, 1.16, 48.73], [3.81, 1.16, 47.59], [3.81, 1.16, 45.15], [1.64, 1.16, 44.01], [2.7, 3.09, 40.76], [1.65, 1.16, 39.61], [1.64, 1.16, 37.18], [2.69, 3.09, 36.04], [1.64, 1.16, 32.78], [3.81, 1.16, 31.63], [3.81, 1.16, 29.19], [1.61, 1.18, 28.1], [5.91, 8.89, 56.72], [4.86, 6.95, 55.57], [4.86, 6.96, 53.13], [5.91, 8.89, 51.99], [4.86, 6.96, 48.73], [0.59, 6.95, 47.59], [0.59, 6.96, 45.15], [4.86, 6.96, 44.01], [5.92, 8.89, 40.76], [4.87, 6.96, 39.61], [4.86, 6.96, 37.18], [5.91, 8.89, 36.04], [4.86, 6.96, 32.78], [0.59, 6.95, 31.65], [0.59, 6.95, 29.22], [4.88, 6.95, 28.04], [2.69, 6.95, 56.72], [1.64, 5.02, 55.57], [1.64, 5.03, 53.13], [2.69, 6.96, 51.99], [1.64, 5.02, 48.73], [3.81, 5.02, 47.59], [3.81, 5.03, 45.15], [1.64, 5.03, 44.01], [2.7, 6.96, 40.76], [1.65, 5.02, 39.61], [1.64, 5.03, 37.18], [2.69, 6.96, 36.04], [1.64, 5.02, 32.78], [3.82, 5.02, 31.64], [3.83, 5.03, 29.2], [1.65, 5.03, 28.08], [2.69, 10.82, 56.72], [1.64, 8.89, 55.57], [1.64, 8.89, 53.13], [2.69, 10.82, 51.99], [1.64, 8.89, 48.73], [3.81, 8.89, 47.59], [3.81, 8.89, 45.15], [1.64, 8.89, 44.01], [2.7, 10.82, 40.76], [1.65, 8.89, 39.61], [1.64, 8.89, 37.18], [2.69, 10.82, 36.04], [1.64, 8.89, 32.78], [3.81, 8.89, 31.64], [3.82, 8.88, 29.2], [1.64, 8.88, 28.08]], "largest_force_eV_per_A": 0.012}, "run_times": ["structure search with the learned potential PET-MAD and D3 (268 atoms): 360 s on 16 vCPUs (Intel Xeon).", "r²SCAN+rVV10 potentials and edges of a bulk crystal in our DFT code, 2 runs (8 to 12 atoms): 5 to 12 s each on 16 vCPUs (AMD EPYC, Intel Xeon).", "HSE06 band edges of a bulk crystal in our DFT code, 2 runs (8 to 12 atoms): 9 to 14 s each on 16 vCPUs (AMD EPYC).", "r²SCAN+rVV10 relaxation of a slab in our DFT code, 2 runs (268 atoms): 699 to 1,359 s each on 60 vCPUs (AMD EPYC).", "r²SCAN+rVV10 single point of a slab in our DFT code, 2 runs (268 atoms): 449 to 585 s each on 60 vCPUs (AMD EPYC, Intel Xeon).", "r²SCAN+rVV10 relaxation of a slab in our DFT code, 3 runs (108 to 160 atoms): 136 to 258 s each on 16 vCPUs (AMD EPYC, Intel Xeon).", "r²SCAN+rVV10 single point of a slab in our DFT code, 3 runs (108 to 160 atoms): 102 to 423 s each on 16 vCPUs (AMD EPYC, Intel Xeon)."]}